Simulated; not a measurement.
{"property": "how strain changes a point defect's energies", "host": "4H-SiC", "formula": "SiC", "defect": "Pd on a site of Si", "symbol": "Pd_Si", "method": "Plane-wave PAW DFT, in a supercell of 400 sites with one k-point at Γ, Gaussian smearing of 0.01 eV and no symmetry, at 0 K and without vibrations, dispersion or spin–orbit coupling. Each charge starts from its own lowest site, structure and spin, which a search of many sites, rebonded shapes and random moves had found in r²SCAN and HSE06, without strain. HSE06 relaxed the atoms to 0.005 eV/Å without strain, and to 0.01 at each strain of the series. DD-r²SCAN and r²SCAN each moved the atoms again, without strain. Each method has its own lattice and elastic constants, and its cutoff's middle is 390 eV in HSE06, 450 eV in DD-r²SCAN and 450 eV in r²SCAN. DD-r²SCAN is a dielectric-dependent global hybrid on r²SCAN, whose 15.1% of exact exchange is the inverse of r²SCAN's optical permittivity. G₀W₀ gives only the slope of the host's gap, on r²SCAN's orbitals and lattice and among 6×6×2 k-points. Each relaxed cell was searched for lower electronic states, with an open shell's net spin held. A strained one starts from the unstrained structure and magnetic order, so another form may come lower under strain. Dipoles come from the stress less the perfect supercell's, averaged over the defect's own symmetry. Charged formation energies have Kumagai and Oba's correction, with r²SCAN's static permittivity and its slope in the strain. Their dipoles take the band edge's own slope, in place of the program's estimated offset.", "known_error": "Against measurements, and as a share of their mean size, HSE06 missed the volumes of 12 dopants in Si, Ge, GaAs and diamond by 20% on average, the pressure shifts of 16 levels in Si, Ge, GaAs and InP by 19%, and the traceless dipoles of 6 defects in Si and diamond by 26%, with every clear sign right. Most of those levels' shifts are largely the band's own. No other host was checked, and so no oxide or nitride.", "definitions": "Strain and stress are positive in tension. The conventional cell's a lies along x and its b in the plane of x and y, and tensors are listed as xx, yy, zz, yz, xz and xy. The elastic dipole is minus the formation energy's slope in the strain, with the atoms' chemical potentials fixed. The relaxation volume is that energy's slope in the pressure, where 1 Å³ is 6.24 meV/GPa. It's the crystal's change of volume at a fixed number of sites. An atom's listed neighbours are only its nearest, and may leave out bonds that are over about a tenth longer. A charged defect's values depend on where its electrons go, and have the Fermi level tied to the valence band's top unless they name the conduction band. Where a strain splits either edge, dipoles and slopes take its mean, while the series takes the highest valence state and the lowest conduction one. Under biaxial strain the crystal is a film on the named plane with a free face, and under uniaxial stress a bar along the named direction with free sides, both by linear elasticity. Planes or directions that are alike in HSE06 are listed apart where another method tells them apart. They may be alike only by chance. Otherwise that method's state has less symmetry, or a slight distortion was averaged away in HSE06, and then which of them is singled out is arbitrary. Slopes are for the printed orientation under each equivalent plane or direction. The series takes at each sign the one that lowers the energy most, as if the defect could turn. Each charge is oriented and turned by itself, so the difference of two charges' printed slopes needn't be a level's. The values hold only for the printed form and its copies under the host's symmetry. Any form on an unlike site or along an unlike bond (basal instead of along c, or the reverse) wasn't strained, though it can lie close in energy and have slopes of the other sign.", "notes": ["By the search it can also take the charge -2 and +2, at which it wasn't strained.", "In DD-r²SCAN and r²SCAN the dipole of the charge 0 has other axes than in HSE06, so that state has turned or taken another distortion."], "host_crystal": {"space_group": "P6_3mc", "a_b_c_Å": {"HSE06": [3.073, 3.073, 10.056], "DD-r²SCAN": [3.069, 3.069, 10.048], "r²SCAN": [3.078, 3.078, 10.077]}, "volume_per_atom_Å3": {"HSE06": 10.28, "DD-r²SCAN": 10.25, "r²SCAN": 10.33}, "bulk_modulus_GPa": {"HSE06": 233, "DD-r²SCAN": 235, "r²SCAN": 227}, "elastic_constants_in_HSE06_GPa": {"C11": 528, "C12": 115, "C13": 58, "C33": 577, "C44": 171, "C66": 207}, "band_gap_eV": {"HSE06": 3.15, "DD-r²SCAN": 3.51, "r²SCAN": 2.61}, "gap_under_pressure_meV_per_GPa": {"HSE06": 2.4, "DD-r²SCAN": 3.0, "r²SCAN": 2.2, "G₀W₀": 4.4}, "dipole_to_add_per_unit_charge_for_the_conduction_band_in_HSE06_eV": [-2.6, -2.6, 6.7, 0.0, 0.0, 0.0]}, "states": [{"charge": 1, "net_spin_μB": 1, "structure_in_HSE06": {"point_group_within_0.04_Å": "3m", "in_words": "One Pd has 4 C at 2.02 to 2.08 Å, and lies on a site of Si, which in the perfect crystal has 4 neighbours at a mean 1.89 Å. The largest moments, in μB, are 0.27 on Pd and 0.27 on C.", "nearest_atoms_Å": ["Pd 0.00 0.00 0.00", "C -1.63 0.94 -0.71", "C 0.00 -1.89 -0.71", "C 1.63 0.94 -0.71", "C 0.00 0.00 2.08"]}, "Bader_charges_and_volumes_in_HSE06": "Pd +0.41 e and 14.7 Å³; the perfect host's C -2.87 e and 16.3 Å³; the perfect host's Si +2.87 e and 4.3 Å³", "elastic_dipole_eV": {"HSE06": [6.2, 6.2, 11.1, 0.0, 0.0, 0.0], "DD-r²SCAN": [6.4, 6.4, 11.4, 0.0, 0.0, 0.0], "r²SCAN": [6.6, 6.6, 11.1, 0.0, 0.0, 0.0]}, "relaxation_volume_Å3": {"HSE06": 5.4, "DD-r²SCAN": 5.5, "r²SCAN": 5.8}, "relaxation_volume_with_the_Fermi_level_at_the_conduction_band_Å3": {"HSE06": 5.8, "DD-r²SCAN": 6.0, "r²SCAN": 6.1}, "slopes_of_the_formation_energy": {"meV_per_%_of_biaxial_strain": {"(0 0 1)": {"HSE06": -101, "DD-r²SCAN": -108, "r²SCAN": -113}}, "meV_per_%_of_strain_under_uniaxial_stress": {"[1 0 0], [1 1 0], [0 1 0]": {"HSE06": -40, "DD-r²SCAN": -43, "r²SCAN": -45}}}}, {"charge": 0, "net_spin_μB": 2, "structure_in_HSE06": {"point_group_within_0.04_Å": "m", "in_words": "One Pd has 4 C at 2.03 to 2.09 Å, and lies on a site of Si, which in the perfect crystal has 4 neighbours at a mean 1.89 Å. The largest moments, in μB, are 0.60 on Pd, 0.26 on C, 0.25 on C and 0.11 on C.", "nearest_atoms_Å": ["Pd 0.00 0.00 0.00", "C 1.68 -0.91 -0.68", "C 0.05 1.91 -0.68", "C -1.70 -0.98 -0.68", "C 0.01 0.00 2.09"]}, "Bader_charges_and_volumes_in_HSE06": "Pd +0.37 e and 14.9 Å³", "elastic_dipole_eV": {"HSE06": [9.5, 5.6, 12.0, 0.0, 0.1, 3.3], "DD-r²SCAN": [11.7, 4.2, 12.3, 0.8, 0.0, 0.0], "r²SCAN": [11.5, 4.0, 12.0, -0.1, 0.0, 0.0]}, "relaxation_volume_Å3": {"HSE06": 6.2, "DD-r²SCAN": 6.4, "r²SCAN": 6.5}, "slopes_of_the_formation_energy": {"meV_per_%_of_biaxial_strain": {"(0 0 1)": {"HSE06": -127, "DD-r²SCAN": -136, "r²SCAN": -133}}, "meV_per_%_of_strain_under_uniaxial_stress": {"[1 0 0]": {"HSE06": -73, "DD-r²SCAN": -100, "r²SCAN": -98}, "[1 1 0]": {"HSE06": -73, "DD-r²SCAN": -32, "r²SCAN": -31}, "[0 1 0]": {"HSE06": -4, "DD-r²SCAN": -32, "r²SCAN": -31}}}}, {"charge": -1, "net_spin_μB": 3, "structure_in_HSE06": {"point_group_within_0.04_Å": "3m", "in_words": "One Pd has 4 C at 2.08 to 2.09 Å, and lies on a site of Si, which in the perfect crystal has 4 neighbours at a mean 1.89 Å. The largest moments, in μB, are 1.02 on Pd, 0.25 on C, 0.25 on C and 0.25 on C.", "nearest_atoms_Å": ["Pd 0.00 0.00 0.00", "C 1.70 -0.98 -0.69", "C 0.00 1.96 -0.69", "C -1.70 -0.98 -0.69", "C 0.00 0.00 2.09"]}, "Bader_charges_and_volumes_in_HSE06": "Pd +0.32 e and 15.2 Å³", "elastic_dipole_eV": {"HSE06": [9.1, 9.1, 13.7, 0.0, 0.0, 0.0], "DD-r²SCAN": [9.5, 9.5, 14.2, 0.0, 0.0, 0.0], "r²SCAN": [8.9, 8.9, 13.8, 0.0, 0.0, 0.0]}, "relaxation_volume_Å3": {"HSE06": 7.3, "DD-r²SCAN": 7.6, "r²SCAN": 7.5}, "relaxation_volume_with_the_Fermi_level_at_the_conduction_band_Å3": {"HSE06": 6.9, "DD-r²SCAN": 7.1, "r²SCAN": 7.1}, "slopes_of_the_formation_energy": {"meV_per_%_of_biaxial_strain": {"(0 0 1)": {"HSE06": -154, "DD-r²SCAN": -164, "r²SCAN": -154}}, "meV_per_%_of_strain_under_uniaxial_stress": {"[1 0 0], [1 1 0], [0 1 0]": {"HSE06": -61, "DD-r²SCAN": -65, "r²SCAN": -62}}}}], "levels": [{"transition": "(+1/0)", "above_the_valence_band_eV": {"HSE06": 1.01, "DD-r²SCAN": 1.13, "r²SCAN": 0.75}, "growth_of_its_distance_from_the_valence_band_meV_per_GPa": {"HSE06": 5, "DD-r²SCAN": 5, "r²SCAN": 5}, "growth_of_its_distance_from_the_conduction_band_meV_per_GPa": {"HSE06": -3, "DD-r²SCAN": -2, "r²SCAN": -2}}, {"transition": "(0/-1)", "above_the_valence_band_eV": {"HSE06": 1.56, "DD-r²SCAN": 1.68, "r²SCAN": 1.28}, "growth_of_its_distance_from_the_valence_band_meV_per_GPa": {"HSE06": 7, "DD-r²SCAN": 7, "r²SCAN": 6}, "growth_of_its_distance_from_the_conduction_band_meV_per_GPa": {"HSE06": -5, "DD-r²SCAN": -4, "r²SCAN": -4}}], "agreement_of_the_methods": "Each of the defect's volumes and slopes has 3 methods. Of the 16 that aren't close to zero, they agree on every sign, and their range is a median 9% of the largest size. They agree on the order of the charges' volumes.", "series_in_HSE06": {"hydrostatic_pressure": {"volume_change_%": [-1.5, 0.0, 1.5], "pressure_GPa": [3.6, 0.0, -3.38], "band_gap_eV": [3.154, 3.146, 3.137], "charge_+1": {"change_in_formation_energy_meV": [119, 0, -116], "the_same_at_the_conduction_band_meV": [127, 0, -125], "mean_distance_from_Pd_to_its_4_nearest_C_Å": [2.023, 2.033, 2.043]}, "charge_0": {"change_in_formation_energy_meV": [138, 0, -134], "mean_distance_from_Pd_to_its_4_nearest_C_Å": [2.046, 2.056, 2.066]}, "charge_-1": {"change_in_formation_energy_meV": [161, 0, -157], "mean_distance_from_Pd_to_its_4_nearest_C_Å": [2.071, 2.082, 2.092]}, "(+1/0)_above_the_valence_band_eV": [1.024, 1.006, 0.988], "(0/-1)_above_the_valence_band_eV": [1.585, 1.561, 1.538]}, "biaxial_strain_on_(0 0 1)": {"strain_%": [-2.0, -1.0, 0.0, 1.0, 2.0], "stress_GPa": [-13.71, -6.58, 0.0, 6.06, 11.62], "volume_change_per_unit_strain": 1.8, "band_gap_eV": [2.986, 3.073, 3.146, 3.145, 3.042], "rise_of_the_valence_top_beyond_its_mean_slope_meV": [14, 3, 0, 62, 158], "charge_+1": {"change_in_formation_energy_meV": [203, 102, 0, -42, -56], "the_same_at_the_conduction_band_meV": [44, 29, 0, -43, -160], "mean_distance_from_Pd_to_its_4_nearest_C_Å": [2.01, 2.021, 2.033, 2.046, 2.059]}, "charge_0": {"change_in_formation_energy_meV": [244, 125, 0, -129, -260], "mean_distance_from_Pd_to_its_4_nearest_C_Å": [2.032, 2.043, 2.056, 2.069, 2.082]}, "charge_-1": {"change_in_formation_energy_meV": [283, 148, 0, -217, -470], "mean_distance_from_Pd_to_its_4_nearest_C_Å": [2.057, 2.069, 2.082, 2.095, 2.109]}, "(+1/0)_above_the_valence_band_eV": [1.047, 1.029, 1.006, 0.92, 0.802], "(0/-1)_above_the_valence_band_eV": [1.6, 1.584, 1.561, 1.473, 1.351]}, "uniaxial_stress_along_[1 0 0]_unless_another_is_named": {"strain_%": [-1.0, 0.0, 1.0], "stress_GPa": [-5.12, 0.0, 4.87], "volume_change_per_unit_strain": 0.71, "band_gap_eV": [3.04, 3.146, 3.068], "rise_of_the_valence_top_beyond_its_mean_slope_meV": [55, 0, 50], "charge_+1": {"change_in_formation_energy_meV": [91, 0, 6], "the_same_at_the_conduction_band_meV": [-15, 0, -72], "mean_distance_from_Pd_to_its_4_nearest_C_Å": [2.028, 2.033, 2.038]}, "charge_0": {"direction": ["[0 1 0]", null, "[1 0 0]"], "change_in_formation_energy_meV": [1, 0, -98], "mean_distance_from_Pd_to_its_4_nearest_C_Å": [2.051, 2.056, 2.061]}, "charge_-1": {"change_in_formation_energy_meV": [3, 0, -113], "mean_distance_from_Pd_to_its_4_nearest_C_Å": [2.077, 2.082, 2.087]}, "(+1/0)_above_the_valence_band_eV": [0.916, 1.006, 0.902], "(0/-1)_above_the_valence_band_eV": [1.563, 1.561, 1.547]}}, "run_times": ["HSE06 relaxation and search for lower states of the perfect supercell, in the DFT code (400 atoms): 36 s on one H200.", "HSE06 relaxation and search for lower states, in the DFT code, 3 runs (400 atoms): 1,230 to 6,731 s each on 16 vCPUs (AMD EPYC 9755, Intel Xeon).", "HSE06 relaxations and searches for lower states under strain of the perfect supercell, in the DFT code, 4 runs (400 atoms): 63 to 113 s each on one H200.", "HSE06 relaxations and searches for lower states under strain, in the DFT code, 3 runs (400 atoms): 5,954 to 13,619 s each on 16 vCPUs (AMD EPYC, Intel Xeon).", "DD-r²SCAN relaxation and search for lower states of the perfect supercell, in the DFT code (400 atoms): 45 s on one H100.", "DD-r²SCAN relaxation and search for lower states, in the DFT code, 3 runs (400 atoms): 54 to 137 s each on one H100.", "r²SCAN relaxation and search for lower states of the perfect supercell, in the DFT code (400 atoms): 122 s on 16 vCPUs (AMD EPYC).", "r²SCAN relaxation and search for lower states, in the DFT code, 3 runs (400 atoms): 257 to 1,445 s each on 16 vCPUs (AMD EPYC, Intel Xeon)."]}